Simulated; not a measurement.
{"reaction": "Sn(CH3O)3(CH3) + CH3OH → Sn(CH3O)4 + CH4", "what": "Protolysis in the gas: the CH3O of CH3OH takes the place of CH3 on Sn, and that leaves with its H.", "about": "One reaction of two uncharged molecules in the gas. The first is a precursor for atomic layer or chemical vapour deposition, a fragment of one or the product of its earlier exchanges, and the other a co-reactant, etchant, by-product or radical that it may meet. Such reactions run where doses overlap, and are only analogues of those on a surface. The reaction was listed by rule, so the same pair may react faster in another way, and its molecules may never have been made. Each is taken as a monomer, though some, such as BH3 and many of Al's, dimerise. Formulas show which atoms are joined, and no multiple bonds.", "method": {"program": "PySCF 2.15.1, in Gaussian basis sets with density fitting. Elements beyond Kr have scalar-relativistic core potentials, and lighter ones no relativity.", "search": "The learned potential OrbMol-v2 searched each molecule's shapes, conformers and spins. It sought the path from random guesses with the bonds half made, and by drawing the free molecules together, and followed each saddle down on both sides. Isomers of one complex are taken to interconvert freely.", "structures": "The lowest few forms of each molecule and the lowest path's saddles were relaxed in ωB97X-D3(BJ), in def2-TZVP with def2-SVP on C and H. So were that path's intermediates, and the reactants' complex and the deepest one where the potential binds them by over 34 kJ/mol, in one whole spin. That functional also gave the harmonic vibrations (by finite differences), the dipoles, the Mayer bond orders and the Hirshfeld charges, whose free atoms are spherical, spin-restricted Hartree–Fock ones.", "energies": "Single points on those structures in def2-TZVPD, with no counterpoise correction. ωB97M-V is the main method, and each molecule has the spin that is lowest in it. Open shells are unrestricted, and so is a singlet saddle, pair's complex or molecule with a partly filled d shell, where ωB97X-D3(BJ) finds that lower. Those states were tested for stability only in that functional, from which the others start. The d⁰ molecules of Cr, Ru and Os were tested too, unless a doubt says otherwise, but are taken as open shells only where all four functionals prefer that by 8 kJ/mol or more, since exact exchange favours it. Other singlet molecules are restricted and untested. r²SCAN has no exact exchange, and usually puts barriers too low. Spin–orbit coupling is left out, but for the levels of free O, OH and halogen atoms, which are from separate first-order PBE0 runs in our DFT code.", "CCSD(T)": "On restricted Hartree–Fock orbitals with a frozen core, in def2-TZVPP, plus MP2's change on going to def2-QZVPP. It isn't extrapolated to a complete basis. Transition metals' outer s and p shells, and the d shells of Ga to Br and In to I, are correlated in these valence bases with no counterpoise correction, which overbinds their saddles and complexes (by up to 26 kJ/mol, or 39%, in a few tests in MP2).", "thermal_terms": "Ideal gases at 1 bar, of rigid rotors with unscaled harmonic vibrations, each in one conformer. The entropy of modes under about 100 cm⁻¹ is damped by Grimme's formula. All the methods share these terms.", "rates": "Transition-state theory from the free reactants over each saddle, with Eckart's tunnelling. That is in series with their meeting, as hard spheres 5 Å across, and with the products' parting, by detailed balance with such a meeting (or for a single product, with its falling apart at kT/h). They're forward rates, in the limit of high pressure, with any complex in a steady state. An error of 10 kJ/mol changes one eightfold at 300 °C. The shared entropies' error can be tenfold too, and isn't in the spread."}, "known_errors": ["Against measurements on small molecules, ωB97M-V missed three of our five marks. Its reaction enthalpies are off by 7 kJ/mol on average (8%) in 27 cases with no transition metal, which passed, and by 20 (24%) in 14 with one, which missed. Its 16 rates of abstraction are off threefold on average, which passed. Its 12 other rates are off twentyfold, and their changes between like cases by 106%, which missed. The worst are its only two of transition metals: Ti(NMe2)4 with NH3 is ten million times too slow, for no known reason, and Fe(CO)4 with H2, which changes spin, 20,000 times too fast. Its 20 activation energies are off by 7 kJ/mol (42%), which missed. In that order CCSD(T), which lacks that Ti case, is off by 6%, 16%, elevenfold, eightfold and 21%. Four more cases have no calculated rate. Nearly all the rates are of silanes and germanes, and none is of Mo, W, Ru, Rh or Ir, nor of an exchange between centres, a silylation, an addition to an oxo or a transfer of O.", "In 47 random cases with a rate, most of them small, a separate search from other random starts gave one over ten times higher in 1 (2%), by 300,000 times, and over ten times lower in 2.", "DFT refines only the potential's lowest saddle for a stage, unless that fails. "], "molecules": {"Sn(CH3O)3(CH3)": {"spin": "singlet", "reacting_bonds": ["Sn–C 2.09 Å, order 1.11"], "charges_e": ["Sn +0.74"], "dipole_D": 0.14, "symmetry_number": 3}, "CH3OH": {"spin": "singlet", "reacting_bonds": ["H–O 0.96 Å, order 0.98"], "dipole_D": 1.78, "symmetry_number": 1}, "Sn(CH3O)4": {"spin": "singlet", "reacting_bonds": ["Sn–O 1.94 Å, order 0.92"], "charges_e": ["Sn +0.80"], "dipole_D": 0.01, "symmetry_number": 2}, "CH4": {"spin": "singlet", "reacting_bonds": ["H–C 1.10 Å, order 1.00"], "dipole_D": 0.0, "symmetry_number": 12}}, "reaction_enthalpy_at_298_K_kJ_mol": {"ωB97M-V": -20.7, "PW6B95-D3(BJ)": -21.5, "PBE0-D3(BJ)": -17.6, "r²SCAN-D4": -28.8, "CCSD(T)": -25.6, "range": "11.2 kJ/mol, 49% of their mean size", "signs": "agree"}, "of_which_zero_point_kJ_mol": -3.9, "reaction_entropy_at_298_K_J_mol_K": -18.1, "ωB97M-V_reaction_free_energy_at_1_bar_kJ_mol": {"100 °C": -13.0, "200 °C": -9.7, "300 °C": -6.1, "400 °C": -2.3}, "paths": [{"whole_spin": "singlet", "tries": 224, "path": "The lowest found. A lower one may exist.", "stages": [{"saddle_between": "the reactants' complex and the products' complex, by descents on the potential, whose saddle is like this one", "imaginary_mode_cm-1": "1445i", "enthalpy_over_the_free_reactants_at_298_K_kJ_mol": {"ωB97M-V": 121.0, "PW6B95-D3(BJ)": 123.7, "PBE0-D3(BJ)": 114.4, "r²SCAN-D4": 97.1, "range": "26.6 kJ/mol, 23% of their mean size", "signs": "agree"}, "of_which_zero_point_kJ_mol": -7.5, "entropy_at_298_K_J_mol_K": -163.1, "parting": ["Sn–C 2.36 Å, order 0.68", "H–O 1.23 Å, order 0.40"], "forming": ["Sn–O 2.11 Å, order 0.51", "H–C 1.41 Å, order 0.46"], "charge_on_the_first_reactants_atoms_e": -0.02, "structure_Å": "Sn 0.00 0.00 0.00; C 1.66 1.06 -1.29; H 1.32 2.10 -1.35; H 2.35 0.94 -0.44; H 2.28 0.84 -2.18; C -1.39 1.96 1.69; H -2.24 2.61 1.39; H -1.81 1.01 2.07; H -0.85 2.45 2.52; O -0.52 1.79 0.58; C -2.81 -0.81 -0.04; H -2.78 -0.90 -1.14; H -3.55 -1.54 0.35; H -3.19 0.21 0.20; O -1.56 -1.07 0.55; C 1.01 -1.96 1.93; H 0.43 -2.79 1.48; H 0.40 -1.54 2.75; H 1.93 -2.38 2.36; O 1.37 -0.98 0.97; C -0.12 -1.97 -2.38; H -0.20 -2.06 -3.48; H 0.83 -2.42 -2.05; H -0.95 -2.51 -1.91; O -0.19 -0.59 -2.01; H 0.81 0.12 -1.90"}], "lowest_complexes_found": [{"what": "the reactants' complex", "enthalpy_over_the_free_reactants_at_298_K_kJ_mol": {"ωB97M-V": -43.9, "PW6B95-D3(BJ)": -38.5, "PBE0-D3(BJ)": -38.3, "r²SCAN-D4": -45.4, "range": "7.1 kJ/mol, 17% of their mean size", "signs": "agree"}, "entropy_at_298_K_J_mol_K": -154.2, "parting": ["Sn–C 2.10 Å, order 1.12", "H–O 0.97 Å, order 0.92"], "forming": ["Sn–O 2.47 Å, order 0.29", "H–C 3.58 Å, order 0.00"], "charge_on_the_first_reactants_atoms_e": -0.12}]}], "rates": {"°C": [100, 200, 300, 400], "log10_rate_constant_cm3_per_molecule_and_s": {"ωB97M-V": [-31.2, -27.8, -25.5, -23.8], "PW6B95-D3(BJ)": [-31.6, -28.1, -25.7, -24.0], "PBE0-D3(BJ)": [-30.3, -27.1, -24.9, -23.3], "r²SCAN-D4": [-27.9, -25.2, -23.3, -22.0], "range": [3.7, 2.9, 2.4, 2.0]}, "ωB97M-V_log10_chance_per_collision": [-21.8, -18.5, -16.2, -14.6], "ωB97M-V_limited_at_300_°C_by": "a saddle", "ωB97M-V_tunnelling_factor_at_the_highest_saddle": [5.6, 2.6, 1.9, 1.5]}, "run_times": ["search over shapes, conformers and spins, with the learned potential OrbMol-v2, 4 runs (5 to 21 atoms): 9 to 67 s each on 4 vCPUs (AMD EPYC, Intel Xeon).", "ωB97X-D3(BJ) relaxations and vibrations, and single points in four functionals, in PySCF, 2 runs (20 to 21 atoms): 2,445 to 2,714 s each on 8 vCPUs (AMD EPYC, Intel Xeon).", "ωB97X-D3(BJ) relaxations and vibrations, and single points in four functionals, in PySCF, 2 runs (5 to 6 atoms): 15 to 31 s each on 4 vCPUs (AMD EPYC).", "search for a reaction's path, with the learned potential OrbMol-v2, 2 runs (26 atoms): 1,092 to 1,177 s each on 16 vCPUs (AMD EPYC).", "ωB97X-D3(BJ) saddle search and vibrations, and single points in four functionals, in PySCF (26 atoms): 2,536 s on 16 vCPUs (AMD EPYC).", "ωB97X-D3(BJ) relaxation of a complex, its vibrations, and single points in four functionals, in PySCF (26 atoms): 2,211 s on 16 vCPUs (AMD EPYC).", "CCSD(T) in a triple-zeta basis, and MP2 in that and a quadruple-zeta one, in PySCF, 2 runs (20 to 21 atoms): 5,564 to 11,387 s each on 32 vCPUs (AMD EPYC).", "CCSD(T) in a triple-zeta basis, and MP2 in that and a quadruple-zeta one, in PySCF, 2 runs (5 to 6 atoms): 7 to 21 s each on 4 vCPUs (AMD EPYC)."]}